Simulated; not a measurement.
{"material": "P6₃/mmc Hf(10-10) on P2/c ScTaO₄(010)", "family": "metals on semiconductors and insulators", "design": {"substrate": "ScTaO4", "film": "Hf", "fit": 1}, "method": "One abrupt interface between two stoichiometric slabs in vacuum, at 0 K, with the film strained to the substrate. Indices are on the axes of each space group's standard setting. Each crystal was relaxed beforehand in r²SCAN+rVV10 in VASP. The learned potential PET-MAD ranked its faces and endings, and with D3 chose the arrangement, and but for magnetic metals and some other magnets set the film's thinning and inner displacements and each slab's far face, which DFT holds as they are. r²SCAN+rVV10 in our DFT code (PAW, 480 eV, dipole correction) relaxed up to 6 Å on each side of the interface, and the same atoms of each slab alone, for up to three pairs of endings. The values are those of the pair with the highest work of separation less the cost of its two cuts, which is the potential's less what the bare slabs gain in DFT. Band edges are those of the unstrained bulk crystals in HSE06, plus any spin–orbit shift from r²SCAN in VASP, lined up by the atoms' potentials in each slab's middle, and followed to the interface along any field there.", "check_against_measurements": {"summary": "The barriers were compared with published measurements on 249 pairs, whatever face was measured and with a pair's two barriers related by its measured gap, and were 0.45 eV off for electrons and 0.53 for holes (root mean square), with the largest misses on wide gaps. Their differences between two substrates under one metal beat predicting none, though for electrons only narrowly without the gaps of over 5 eV, but those between two metals on one substrate didn't: they were 0.44 eV off against 0.38, though 70% of those measured at 0.2 eV or more had the right sign. The works were compared with those of 62 pairs, mostly from liquid drops on ceramics or glass and then raised by 28% (the median by which the solid metals' calculated surface energies exceed their liquids' measured surface tensions), and were 0.76 J/m² too high on average, most of all on nitrides, SiC and diamond, and their differences were worse than predicting none (1.04 against 0.54 J/m²). The dipole is unchecked. Where two metals' barriers were calculated to differ by 0.65 eV or more, the measured difference was typically a third of that, so a ranking of metals is the calculation's, and may not hold in real contacts. The 25 electron barriers that were calculated at 0.6 eV or less, with 1.5 eV or more for holes, were 0.5 eV too low on average. About a fifth of the library was added after this comparison: most of its magnets, ordered alloys and semimetals, every crystal of over 24 atoms, and those with Pr, Nd or a noble gas. Eleven electron barriers with those metals, seven of them Cr's, were then 0.77 eV off, or 0.43 without Cr on BN, which was 2.2 eV too low. Three more were stopped unfinished.", "properties": {"electron barrier": {"bar": "missed, with an error in a change of substrate of 0.63 eV, against a bar of 0.40 and 1.31 for predicting no change", "least_change_taken_as_resolved": "0.65 eV"}, "hole barrier": {"bar": "missed, with an error in a change of substrate of 0.80 eV, against a bar of 0.40 and 1.71 for predicting no change", "least_change_taken_as_resolved": "0.8 eV"}}, "failed": {"a barrier's change between two metals on one substrate": "an error of 0.44 eV, against a bar of 0.40 and 0.38 for predicting no change", "work of separation": "an error in a change of 1.04 J/m², against a bar of 0.45 and 0.54 for predicting no change"}}, "known_limit": "Against measurements of liquid metals on crystals with a gap, this method's works of separation did worse than predicting no change. They are those of ideal, clean faces, and can be many times the measured ones, above all on diamond, SiC and nitrides.", "warnings": ["Nothing tests how far the two crystals would react in time, or whether this interface could be grown. Other faces, endings or oxygen contents can give very different values."], "substrate": {"formula": "ScTaO4", "space_group": "P2/c", "lattice_lengths_A": [4.803, 5.675, 5.108], "face": "(010)", "cells_in_the_ending": 1, "outer_planes_before_relaxing": "O₂, Sc at 0.4 Å, Ta at 1.2 Å, O₂ at 1.6 Å", "on_the_relaxed_bare_face": "each element's outermost atom lies at a depth of 0.0 Å for O, 0.6 Å for Sc and 1.1 Å for Ta", "hse06_gap_eV": 5.79, "r2scan_rvv10_gap_without_spin_orbit_coupling_eV": 4.66, "spin_orbit_coupling_included": true, "bare_ionisation_energy_eV": 8.11, "bare_electron_affinity_eV": 2.31}, "film": {"formula": "Hf", "space_group": "P6_3/mmc", "lattice_lengths_A": [3.183, 3.183, 5.022], "face": "(10-10)", "cells_in_the_ending": 1, "outer_planes_before_relaxing": "Hf, Hf at 0.9 Å, Hf at 2.8 Å", "note": "The lattice lengths are the unstrained crystal's, and the bare levels the strained film's.", "bare_work_function_eV": 3.99}, "fit": "3 cells of Hf(10-10) on 2 of ScTaO₄(010), with [0001] along [001], in 49.1 Å² and 126 atoms; the film is strained by +2.6% and −0.2% in the plane and −0.5% along its normal", "values": {"electron_barrier_eV": 0.81, "hole_barrier_eV": 4.98, "work_of_separation_J_per_m2": 2.26, "shortest_distance_across_A": 2.06, "interface_dipole_eV": 0.87}, "standard_errors": {}, "definitions": {"electron_barrier_eV": "The substrate's conduction edge less the Fermi level.", "hole_barrier_eV": "The Fermi level less the substrate's valence edge.", "work_of_separation_J_per_m2": "The energy to part the interface into two relaxed slabs, with the film still strained.", "shortest_distance_across_A": "The shortest distance between an atom of the substrate and one of the film.", "interface_dipole_eV": "How far joining raises the film's levels against the substrate's, from where a common vacuum level puts them."}, "search": ["the learned potential PET-MAD, with D3's dispersion, relaxed 32 placings, and has a work of separation of 2.25 J/m² for this one", "ScTaO₄ ends, before relaxing and in one cell of its face, in O₂, Sc at 0.4 Å, Ta at 1.2 Å, O₂ at 1.6 Å", "Hf ends, before relaxing and in one cell of its face, in Hf, Hf at 0.9 Å, Hf at 2.8 Å"], "other_endings": [], "bonding": "shortest distance across 2.06 Å (Hf–O, the film's atom first); contacts within 1.17 times their covalent radii and 0.7 Å of both atoms' shortest: Hf–O 10.2 per nm² at 2.06–2.71 Å, Hf–Sc 6.1 per nm² at 3.17–3.60 Å", "structure": {"cell_A": [[0.13, 5.107, 0.0], [-9.607, 0.0, 0.0], [0.0, 0.0, 50.4]], "symbols": "O O Sc Ta O O O O Ta Sc O O O O Sc Ta O O O O Ta Sc O O O O Sc Ta O O O O Ta Sc O O O O Sc Ta O O O O Ta Sc O O O O Sc Ta O O O O Ta Sc O O O O Sc Ta O O O O Ta Sc O O O O Sc Ta O O O O Ta Sc O O O O Sc Ta O O O O Ta Sc O O Hf Hf Hf Hf Hf Hf Hf Hf Hf Hf Hf Hf Hf Hf Hf Hf Hf Hf Hf Hf Hf Hf Hf Hf Hf Hf Hf Hf Hf Hf", "substrate_atoms": 96, "positions_from_the_learned_potential_A": [[-3.51, 2.29, 7.65], [-1.24, 0.28, 7.65], [0.09, 3.84, 8.26], [-2.38, 1.28, 8.73], [-3.36, 4.84, 9.27], [-1.26, 2.83, 9.27], [-1.33, 0.29, 10.42], [-3.41, 2.27, 10.42], [-2.3, 3.83, 10.88], [-9.57, 1.28, 11.64], [-1.06, 3.02, 12.03], [-3.55, 4.64, 12.04], [-3.62, 2.07, 13.31], [-1.12, 0.48, 13.31], [0.1, 3.83, 13.67], [-2.37, 1.28, 14.49], [-3.33, 4.78, 14.9], [-1.28, 2.88, 14.9], [-1.35, 0.33, 16.1], [-3.39, 2.23, 16.1], [-2.3, 3.83, 16.51], [0.03, 1.28, 17.33], [-1.06, 3.04, 17.69], [-3.55, 4.62, 17.69], [-3.62, 2.07, 18.99], [-1.12, 0.48, 18.99], [0.1, 3.83, 19.34], [-2.37, 1.28, 20.17], [-3.33, 4.78, 20.58], [-1.28, 2.88, 20.58], [-1.35, 0.33, 21.77], [-3.39, 2.23, 21.77], [-2.3, 3.83, 22.18], [0.03, 1.28, 23.01], [-1.06, 3.04, 23.36], [-3.55, 4.62, 23.36], [-3.62, 2.08, 24.68], [-1.11, 0.49, 24.7], [0.1, 3.83, 24.95], [-2.35, 1.31, 25.83], [-3.34, 4.81, 26.22], [-1.32, 2.94, 26.22], [-1.39, 0.43, 27.53], [-3.44, 2.24, 27.49], [-2.38, 3.89, 27.76], [0.01, 1.29, 28.78], [-1.1, 3.1, 28.94], [-3.62, 4.66, 29.01], [-8.31, 2.29, 7.65], [-6.05, 0.28, 7.65], [-4.71, 3.84, 8.26], [-7.18, 1.28, 8.73], [-8.17, 4.84, 9.27], [-6.06, 2.83, 9.27], [-6.14, 0.29, 10.42], [-8.22, 2.27, 10.42], [-7.11, 3.83, 10.88], [-4.77, 1.28, 11.64], [-5.86, 3.02, 12.03], [-8.35, 4.64, 12.04], [-8.42, 2.07, 13.31], [-5.93, 0.48, 13.31], [-4.71, 3.83, 13.67], [-7.17, 1.28, 14.49], [-8.13, 4.78, 14.9], [-6.08, 2.88, 14.9], [-6.15, 0.33, 16.1], [-8.2, 2.23, 16.1], [-7.11, 3.83, 16.51], [-4.77, 1.28, 17.33], [-5.86, 3.04, 17.69], [-8.35, 4.62, 17.69], [-8.42, 2.07, 18.99], [-5.93, 0.48, 18.99], [-4.71, 3.83, 19.34], [-7.17, 1.28, 20.17], [-8.13, 4.78, 20.58], [-6.08, 2.88, 20.58], [-6.15, 0.33, 21.77], [-8.2, 2.23, 21.77], [-7.11, 3.83, 22.18], [-4.77, 1.28, 23.01], [-5.86, 3.04, 23.36], [-8.35, 4.62, 23.36], [-8.42, 2.07, 24.7], [-5.93, 0.47, 24.68], [-4.71, 3.83, 24.94], [-7.18, 1.24, 25.84], [-8.11, 4.73, 26.24], [-6.05, 2.84, 26.29], [-6.14, 0.32, 27.49], [-8.18, 2.16, 27.53], [-7.08, 3.79, 27.78], [-4.82, 1.32, 28.67], [-5.98, 3.09, 29.26], [-8.33, 4.63, 28.97], [-9.28, 1.32, 42.75], [-7.61, 3.87, 41.9], [-7.67, 1.32, 40.12], [-6.0, 3.87, 39.2], [-9.26, 1.32, 37.37], [-7.6, 3.87, 36.46], [-7.65, 1.3, 34.67], [-6.01, 3.82, 33.62], [-9.23, 1.38, 32.02], [-7.63, 4.0, 30.89], [-2.87, 1.32, 42.75], [-1.2, 3.87, 41.9], [-1.26, 1.32, 40.12], [-9.2, 3.87, 39.2], [-2.86, 1.32, 37.37], [-1.19, 3.87, 36.46], [-1.29, 1.35, 34.62], [-9.19, 3.9, 33.71], [-2.89, 1.37, 31.91], [-1.12, 3.69, 30.92], [-6.07, 1.32, 42.75], [-4.41, 3.87, 41.9], [-4.47, 1.32, 40.12], [-2.8, 3.87, 39.2], [-6.06, 1.32, 37.37], [-4.39, 3.87, 36.46], [-4.46, 1.31, 34.63], [-2.82, 3.91, 33.6], [-6.04, 1.22, 31.94], [-4.47, 3.9, 30.82]], "relaxed_positions_A": [[-3.51, 2.29, 7.65], [-1.24, 0.28, 7.65], [0.09, 3.84, 8.26], [-2.38, 1.28, 8.73], [-3.36, 4.84, 9.27], [-1.26, 2.83, 9.27], [-1.33, 0.29, 10.42], [-3.41, 2.27, 10.42], [-2.3, 3.83, 10.88], [-9.57, 1.28, 11.64], [-1.06, 3.02, 12.03], [-3.55, 4.64, 12.04], [-3.62, 2.07, 13.31], [-1.12, 0.48, 13.31], [0.1, 3.83, 13.67], [-2.37, 1.28, 14.49], [-3.33, 4.78, 14.9], [-1.28, 2.88, 14.9], [-1.35, 0.33, 16.1], [-3.39, 2.23, 16.1], [-2.3, 3.83, 16.51], [0.03, 1.28, 17.33], [-1.06, 3.04, 17.69], [-3.55, 4.62, 17.69], [-3.62, 2.07, 18.99], [-1.12, 0.48, 18.99], [0.1, 3.83, 19.34], [-2.37, 1.28, 20.17], [-3.33, 4.78, 20.58], [-1.28, 2.88, 20.58], [-1.35, 0.33, 21.77], [-3.39, 2.23, 21.77], [-2.3, 3.83, 22.18], [0.03, 1.28, 23.01], [-1.06, 3.04, 23.36], [-3.55, 4.62, 23.36], [-3.61, 2.08, 24.67], [-1.11, 0.49, 24.68], [0.11, 3.83, 25.0], [-2.35, 1.3, 25.85], [-3.33, 4.8, 26.22], [-1.3, 2.93, 26.21], [-1.38, 0.41, 27.5], [-3.42, 2.23, 27.47], [-2.36, 3.86, 27.77], [0.05, 1.28, 28.82], [-1.05, 3.12, 28.94], [-3.55, 4.62, 29.07], [-8.31, 2.29, 7.65], [-6.05, 0.28, 7.65], [-4.71, 3.84, 8.26], [-7.18, 1.28, 8.73], [-8.17, 4.84, 9.27], [-6.06, 2.83, 9.27], [-6.14, 0.29, 10.42], [-8.22, 2.27, 10.42], [-7.11, 3.83, 10.88], [-4.77, 1.28, 11.64], [-5.86, 3.02, 12.03], [-8.35, 4.64, 12.04], [-8.42, 2.07, 13.31], [-5.93, 0.48, 13.31], [-4.71, 3.83, 13.67], [-7.17, 1.28, 14.49], [-8.13, 4.78, 14.9], [-6.08, 2.88, 14.9], [-6.15, 0.33, 16.1], [-8.2, 2.23, 16.1], [-7.11, 3.83, 16.51], [-4.77, 1.28, 17.33], [-5.86, 3.04, 17.69], [-8.35, 4.62, 17.69], [-8.42, 2.07, 18.99], [-5.93, 0.48, 18.99], [-4.71, 3.83, 19.34], [-7.17, 1.28, 20.17], [-8.13, 4.78, 20.58], [-6.08, 2.88, 20.58], [-6.15, 0.33, 21.77], [-8.2, 2.23, 21.77], [-7.11, 3.83, 22.18], [-4.77, 1.28, 23.01], [-5.86, 3.04, 23.36], [-8.35, 4.62, 23.36], [-8.42, 2.06, 24.68], [-5.93, 0.48, 24.66], [-4.71, 3.83, 24.99], [-7.19, 1.25, 25.86], [-8.09, 4.73, 26.22], [-6.04, 2.85, 26.24], [-6.09, 0.3, 27.45], [-8.14, 2.15, 27.51], [-7.02, 3.79, 27.8], [-4.78, 1.28, 28.74], [-5.92, 3.02, 29.19], [-8.32, 4.58, 28.93], [-9.42, 1.33, 42.69], [-7.75, 3.88, 41.84], [-7.81, 1.33, 40.06], [-6.15, 3.87, 39.14], [-9.41, 1.32, 37.31], [-7.74, 3.87, 36.4], [-7.78, 1.3, 34.58], [-6.14, 3.85, 33.6], [-9.42, 1.3, 32.0], [-7.77, 4.04, 30.88], [-3.02, 1.33, 42.69], [-1.35, 3.88, 41.84], [-1.41, 1.33, 40.06], [-9.35, 3.87, 39.14], [-3.0, 1.32, 37.31], [-1.34, 3.87, 36.4], [-1.43, 1.33, 34.58], [-9.34, 3.87, 33.69], [-3.02, 1.35, 31.88], [-1.29, 3.7, 30.9], [-6.22, 1.33, 42.69], [-4.55, 3.88, 41.84], [-4.61, 1.33, 40.06], [-2.94, 3.87, 39.14], [-6.2, 1.32, 37.31], [-4.54, 3.87, 36.4], [-4.61, 1.32, 34.54], [-2.94, 3.9, 33.6], [-6.21, 1.29, 31.86], [-4.57, 3.88, 30.84]], "largest_force_eV_per_A": 0.046}, "run_times": ["structure search with the learned potential PET-MAD and D3 (126 atoms): 139 s on 16 vCPUs (AMD EPYC).", "r²SCAN+rVV10 potentials and edges of a bulk crystal in our DFT code (12 atoms): 5 s on 16 vCPUs (AMD EPYC).", "HSE06 band edges of a bulk crystal in our DFT code (12 atoms): 11 s on 16 vCPUs (AMD EPYC).", "r²SCAN+rVV10 relaxation of a slab in our DFT code, 3 runs (30 to 126 atoms): 61 to 749 s each on 16 vCPUs (Intel Xeon).", "r²SCAN+rVV10 single point of a slab in our DFT code, 3 runs (30 to 126 atoms): 43 to 788 s each on 16 vCPUs (AMD EPYC, Intel Xeon)."]}